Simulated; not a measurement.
{"formula": "Y2CuGe2O8", "space_group": "Cm", "property": "effective masses", "method": {"name": "r²SCAN without spin–orbit coupling or phonons, as the bare bands' conductivity masses, averaged over each edge's carriers at 300 K", "program": "The DFT code and BoltzTraP2 26.3.1", "known_error": "We have no test on magnets or on bands as narrow as its electrons' and holes', whose masses depend strongly on the functional, and whose real carriers often hop as small polarons."}, "notes": ["A carrier's mass is the harmonic mean over directions.", "The distance to the next band is the least at one k-point, among the states within 0.1 eV of the edge.", "The moments are held in their order, which a real crystal may have lost at 300 K. Another order, even of nearly the same energy, can halve or double a heavy mass.", "Values are capped at 50 mₑ. A heavier mass is only rough, and the interpolation's noise can make it far too light.", "The remaining notes are on the crystal's structure and ground state.", "r²SCAN can choose the wrong magnetic order, or give one to a crystal that really has none."], "caution": "Some of these results are doubtful; see the notes after them.", "values": {"electron_mass_mₑ": 22, "electron_masses_by_direction_mₑ": {"at 5° from a": 14, "along b": 21, "at 5° from the normal to the ab plane": "over 50"}, "electron_density_of_states_mass_mₑ": 12, "effective_density_of_conduction_states_at_300_K_per_cm3": 9.9e+20, "distance_to_the_next_conduction_band_of_its_spin_eV": 0.0, "hole_mass_mₑ": 9.4, "hole_masses_by_direction_mₑ": {"at 2° from the normal to the bc plane": 4.7, "at 2° from c": 13, "along b": 33}, "hole_density_of_states_mass_mₑ": 12, "effective_density_of_valence_states_at_300_K_per_cm3": 1.1e+21, "distance_to_the_next_valence_band_of_its_spin_eV": 0.0}, "structure": {"cell": {"a": 9.492, "b": 14.992, "c": 5.098, "beta": 121.46}, "sites": [["Y", "4b", 0, 0.1195, 0], ["Y", "4b", 0.002, 0.3798, 0.4851], ["Cu", "4b", 0.2073, 0.2929, 0.1825], ["Ge", "2a", 0.2443, 0, 0.7827], ["Ge", "2a", 0.7389, 0, 0.1855], ["Ge", "4b", 0.2571, 0.2108, 0.7285], ["O", "2a", 0.0705, 0, 0.8203], ["O", "2a", 0.4139, 0, 0.1601], ["O", "2a", 0.5747, 0, 0.7974], ["O", "2a", 0.9156, 0, 0.1536], ["O", "4b", 0.0846, 0.2412, 0.3608], ["O", "4b", 0.2318, 0.406, 0.3882], ["O", "4b", 0.2433, 0.0925, 0.5622], ["O", "4b", 0.2478, 0.1699, 0.0504], ["O", "4b", 0.2541, 0.3282, 0.8822], ["O", "4b", 0.4408, 0.234, 0.7353]], "relaxed_in": "r²SCAN", "starting_structure": "a guess, made by putting other elements into another crystal's structure, and relaxing or resizing it with learned potentials"}, "ground_state": {"method": "r²SCAN", "program": "dft", "energy_above_hull_meV_per_atom": 9, "magnetic_order": "antiferromagnetic"}, "notes_on_the_results": {"notes": ["Electrons: 13.9 mₑ at 5° from a, 21.2 along b and 62 at 5° from the normal to the ab plane, with a harmonic mean of 22.2. Their density-of-states mass, with all bands and valleys, is 11.6 mₑ. At the edge's own wavevector, the next band of its spin lies 0.12 eV higher. Among the states within 0.1 eV of the edge, that vertical distance falls to zero.", "The gap of these bands, 1.70 eV, is well under HSE06's, 4.03, but HSE06 can overstate the gaps of such compounds, so either may be the nearer.", "The magnetic cell is twice as large as the crystal's primitive cell. That folds the bands, so the next band can be the same one, brought from another wavevector.", "The remaining notes are on the crystal's structure and ground state.", "Without a U, the gap in r²SCAN of a compound with moments on an open d shell can be several times too narrow."]}, "run_times": {"this_property": ["r²SCAN single point with band energies, 8 runs (52 atoms, 64 k-points, spin-polarised): from 79 s (bands at 1 k-point) to 7.2 min (bands at 160 k-points) on 16 vCPUs (AMD EPYC), summing to 41 min.", "BoltzTraP2, band interpolation and Boltzmann transport (52 atoms, 12 bands, 348 irreducible k-points): 6 s on 4 vCPUs (AMD EPYC).", "Together these used 11 vCPU-hours."]}}